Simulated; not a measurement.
{"formula": "LaMn5P3", "space_group": "Cmcm", "property": "a calculation that gave no result", "of": {"calculation": "magnetocrystalline anisotropy", "settings": {"functional": "r2SCAN", "self-consistent": false}}, "method": {"name": "magnetocrystalline anisotropy, for the crystal as relaxed in r²SCAN", "program": "dft"}, "notes": ["The remaining notes are on the crystal's structure and ground state.", "A non-collinear magnetic order, of which none was calculated, may be lower.", "r²SCAN can give a metal moments that are too large, or that the real one lacks, and can choose the wrong order.", "r²SCAN's large moments on Mn made several metals' volumes over 5% too large in our tests."], "caution": "The crystal's structure or ground state is in some doubt; see the notes after the results.", "structure": {"cell": {"a": 3.806, "b": 12.519, "c": 11.743}, "sites": [["La", "4c", 0, 0.167, 0.25], ["Mn", "4a", 0, 0, 0], ["Mn", "8f", 0, 0.1942, 0.5584], ["Mn", "8f", 0, 0.4445, 0.1431], ["P", "4c", 0, 0.8741, 0.25], ["P", "8f", 0, 0.3804, 0.5522]], "relaxed_in": "r²SCAN", "starting_structure": "a guess, made by putting other elements into another crystal's structure, and relaxing or resizing it with learned potentials"}, "ground_state": {"method": "r²SCAN", "program": "dft", "energy_above_hull_meV_per_atom": 41, "magnetic_order": "antiferromagnetic", "kind_of_order_is_decided_in_this_method": false}, "notes_on_the_results": {"notes": ["The anisotropy is not settled, since the spins' response to spin–orbit coupling comes out unstable. An unstable response may be the method's fault, or the calculated collinear order may be no minimum.", "The remaining notes are on the crystal's structure and ground state.", "The magnetic order is undecided, since the lowest states are too close to rank with confidence.", "In its magnetic order, a distortion shifts atoms by up to 0.09 Å, which is averaged out in the structure that is given."]}, "run_times": {"this_calculation": ["r²SCAN single point with force-theorem magnetic anisotropy, stopped by an error, 3 runs (18 atoms, 192 k-points, spin-polarised): 2.5 to 8.9 min each on 16 vCPUs, summing to 17 min."]}}